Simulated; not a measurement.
{"formula": "ScMn6As4", "space_group": "P-6m2", "property": "plasma frequency and Fermi velocity", "method": {"name": "r²SCAN", "program": "The DFT code and BoltzTraP2 26.3.1", "known_error": "In our tests on 28 metals, its plasma frequencies missed the measured ones by 13% in the median and were mostly too high, most of all in the magnets Fe and FeSn, at 1.7 and 2.6 times the measured."}, "notes": ["BoltzTraP2 interpolated the bands from 210 irreducible k-points. The sums over the Fermi surface are at 300 K, without spin–orbit coupling, averaged over magnetic domains. The plasma frequency is Drude's, unscreened. All electrons are taken to have one mean free path λ, which isn't calculated. Correlations that make electrons heavier are left out.", "These are the figures of the magnetic order that is given, and can change much with that order.", "The remaining notes are on the crystal's structure and ground state.", "r²SCAN can give a metal moments that are too large, or that the real one lacks, and can choose the wrong order.", "r²SCAN's large moments on Mn made several metals' volumes over 5% too large in our tests."], "caution": "The crystal's structure or ground state is in some doubt; see the notes after the results.", "values": {"plasma_frequency_eV": 2.08, "rms_fermi_velocity_1e5_m_per_s": 2.36, "resistivity_times_mean_free_path_1e-16_ohm_m2": 29.2, "lowest_plasma_frequency_eV": 1.77, "highest_plasma_frequency_eV": 2.59, "resistivity_times_mean_free_path_along_best_axis_1e-16_ohm_m2": 19.6, "resistivity_times_mean_free_path_along_worst_axis_1e-16_ohm_m2": 38.7, "spin_polarisation_of_current_percent": 8}, "structure": {"cell": {"a": 7.456, "c": 3.704}, "sites": [["Sc", "1a", 0, 0, 0], ["Mn", "3j", 0.5372, 0.4628, 0], ["Mn", "3k", 0.2021, 0.7979, 0.5], ["As", "1c", "1/3", "2/3", 0], ["As", "3k", 0.8273, 0.1727, 0.5]], "relaxed_in": "r²SCAN", "starting_structure": "a guess, made by putting other elements into a known structure and scaling its cell"}, "ground_state": {"method": "r²SCAN", "program": "dft", "energy_above_hull_meV_per_atom": 59, "magnetic_order": "ferrimagnetic"}, "notes_on_the_results": {"notes": ["The plasma frequency is 1.77 eV in the ab plane and 2.59 along c, with a root mean square of 2.08.", "The resistivity times λ is 38.7 × 10⁻¹⁶ Ω m² in the ab plane and 19.6 along c, with a harmonic mean of 29.2.", "The mean plasma frequency is 1.53 eV for the majority spin and 1.41 eV for the minority spin, which add in squares. In these sums the two spins have 0.28 and 0.20 states per eV and atom, with root-mean-square velocities of 2.27 and 2.48 × 10⁵ m/s. With one relaxation time, the current's spin polarisation is 8%, in favour of the majority spin.", "The remaining notes are on the crystal's structure and ground state.", "A non-collinear magnetic order, of which none was calculated, is likely to be lower.", "In its magnetic order, a distortion strains the crystal by up to 0.2% and shifts atoms by up to 0.09 Å, which is averaged out in the structure that is given."]}, "run_times": {"this_property": ["r²SCAN single point with band energies, 3 runs (11 atoms, 540 k-points, spin-polarised): from 31 s (bands at 79 k-points) to 77 s (bands at 320 k-points) on 16 vCPUs (AMD EPYC), summing to 2.7 min.", "BoltzTraP2, band interpolation and Boltzmann transport, 2 runs (11 atoms, 9 bands): 4 s (79 irreducible k-points) and 4 s (210 irreducible k-points) on 4 vCPUs (AMD EPYC).", "Together these used 43 vCPU-minutes."]}}